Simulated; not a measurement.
{"formula": "Na3RhH4", "space_group": "Cmcm", "property": "effective masses", "method": {"name": "r²SCAN without spin–orbit coupling or phonons, as the bare bands' conductivity masses, averaged over each edge's carriers at 300 K", "program": "The DFT code and BoltzTraP2 26.3.1", "known_error": "We have no test on the edges of a gap that may lie between d levels, whose masses depend strongly on the functional."}, "notes": ["A carrier's mass is the harmonic mean over directions.", "The distance to the next band is the least at one k-point, among the states within 0.1 eV of the edge.", "Coordinates of k are in the reciprocal axes of the conventional cell."], "structure": {"cell": {"a": 4.473, "b": 9.761, "c": 9.741}, "sites": [["Na", "4c", 0, 0.0199, 0.25], ["Na", "8f", 0, 0.3338, 0.0765], ["Rh", "4c", 0, 0.7006, 0.25], ["H", "8f", 0, 0.1808, 0.625], ["H", "8f", 0, 0.4258, 0.6346]], "relaxed_in": "r²SCAN", "starting_structure": "a guess, made by putting other elements into another crystal's structure, and relaxing or resizing it with learned potentials"}, "values": {"electron_mass_mₑ": 0.37, "electron_masses_by_direction_mₑ": {"along a": 0.17, "along b": 0.88, "along c": 1.1}, "electron_density_of_states_mass_mₑ": 0.82, "effective_density_of_conduction_states_at_300_K_per_cm3": 1.9e+19, "conduction_bottom_at": "near k = (0.56, 0, 0)", "distance_to_the_next_conduction_band_eV": 0.17, "hole_mass_mₑ": 0.92, "hole_masses_by_direction_mₑ": {"along a": 0.31, "along c": 23, "along b": 32}, "hole_density_of_states_mass_mₑ": 8.2, "effective_density_of_valence_states_at_300_K_per_cm3": 5.9e+20, "valence_top_at": "near k = (0.5, 0.04, 0.04)", "distance_to_the_next_valence_band_eV": 0.0}, "ground_state": {"method": "r²SCAN", "program": "dft", "energy_above_hull_meV_per_atom": 7, "magnetic_order": "none"}, "notes_on_the_results": {"notes": ["The remaining notes are on the crystal's structure and ground state.", "At its size, the gap in r²SCAN is typically 20 to 40% too narrow, by our tests, and can be under half the real one."]}, "run_times": {"this_property": ["r²SCAN single point with band energies, 6 runs (16 atoms, 48 k-points): from 7 s (bands at 65 k-points) to 16 s (bands at 320 k-points) on 16 vCPUs (Intel Xeon), summing to 62 s.", "r²SCAN single point with band energies (16 atoms, 48 k-points, bands at 1 k-point): 10 s on 4 vCPUs (Intel Xeon).", "BoltzTraP2, band interpolation and Boltzmann transport (16 atoms, 4 bands, 694 irreducible k-points): 27 s on 4 vCPUs (AMD EPYC).", "Together these used 19 vCPU-minutes."]}}